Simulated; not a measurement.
{"film": "amorphous In–Al–Zn oxide (In:Al:Zn = 3:1:2)", "defect": "an oxygen vacancy", "series": "Oxygen vacancies in amorphous In–Al–Zn oxide (In:Al:Zn = 3:1:2), from site to site", "method": "Plane-wave PAW DFT in our DFT code, at the one k-point (¼, ¼, ¼) and at the film's own fixed lattice. r²SCAN found the structures, with the middle of a smooth cutoff at 330 eV in the searches and then at 540 eV. HSE06, DD-PBE0 and HISS are single points at those structures, at 510 eV. DD-PBE0 has 1/ε∞ = 0.274 of exact exchange, by the film's calculated ε∞, and HISS is a double range-separated hybrid. An even number of electrons was relaxed without spin, and then tested for a lower magnetic state in r²SCAN, but in the hybrids only at saddles with a narrow gap. \"HSE06, relaxed\" is no single point, but has each structure converged again in HSE06. At each charge DFT relaxed starting structures about the site, and for a full shell that stayed there a learned potential proposed more. The lowest form at the site was taken, which needn't be the lowest in the cell. Where hops were searched, it then settled, step by step, into any lower minimum that it reaches with its electrons kept, either over less than 0.2 eV or, if that minimum is no hop away, by a way no higher than its lowest hop. Values are for the settled form unless they say otherwise. A vacancy lies at that O site of the perfect film which is left over when all O are matched to those by the least movement, so it can move while trapped electrons stay on some of the same metals. An ionised one often settles at another site, and its main level then includes that move. Annealing, which wasn't done, would let an ionised one find lower sites and the glass close up further about it, and so raise its levels. Where no other start held two electrons, some moved metals or an O by 1 to 3 Å to make room for them, and how fast such a form arises is unknown. A hop moves an O or H by over 1.5 Å to another site, or changes what an H is bonded to. It keeps any trapped electrons at every minimum and saddle on its way, and in r²SCAN has a barrier back of at least 0.15 eV. Its barrier is r²SCAN's highest saddle over the start, with no zero-point energy or correction for images. Where it has several, those within 0.1 eV of that one were tested too, and some lower ones, as where its prefactor is large. Its rate adds the waiting time over any of them that lengthens the wait by a quarter or more in some method. An untested one may still be the slowest. A rate is along that one way, and counts no time in any minimum but the start. A hop's end may fall further. A single hop may be undone, so these aren't the activation energies of diffusion. Climbing-image nudged elastic bands (NEBs) ran towards the likeliest neighbouring minima. A saddle was sought at each hump, and any that converged was relaxed down both sides, until saddles, or NEBs with no hump, joined the two ends, or a few rounds had run. The lowest hops found are given, with each sort of end in turn. Rates are from harmonic transition-state theory with quantum modes and no thermal expansion, times Skodje and Truhlar's tunnelling factor for a parabolic barrier. A prefactor is one saddle's rate divided by exp(−barrier/kT), so it includes the zero-point energy, which the barrier leaves out. Every method's rate has r²SCAN's prefactor, in which any other mode within 15 cm⁻¹ of zero counts as 15. The modes are the whole cell's, at the lower cutoff. Structures and charges are r²SCAN's. A metal counts as bonded to O and to H within 2.65 and 2.45 Å for In, 2.35 and 2.2 Å for Al and 2.5 and 2.25 Å for Zn. A bond to O is broken or made if it passes that by 0.15 Å on both sides. Coordinates are in Å from the O, the vacant site, the H or the middle of two H.", "film's_making": "The film is modelled by 6 cubic and periodic cells of 154 atoms, with no surface and no hydrogen of their own. They're fully oxidised (In at +3, Al at +3, Zn at +2), so no cation dopes them, and they have no carriers. A learned potential cooled each from a melt, at 30 K/ps from 1,900 to 700 K, at no pressure. Its cations began mixed at random, and cells so small can't show whether they would separate. r²SCAN relaxed the cells to zero pressure, though a cube keeps a shear stress, mostly of 1 to 2 GPa, and aged them: it put a vacancy (neutral, and +2) or a proton at each O, or a hydride beside each metal atom, relaxed, undid that and relaxed again, and kept forms that were over 0.04 eV lower with no O–O or metal–metal bond. A wider search can still find lower ones. A sputtered or ALD film isn't made so, and its structure may differ.", "known_errors": "A random sample of defects was repeated, across some tens of amorphous oxides of In or Sn with various other cations. At the same structures, 55 r²SCAN barriers differed in VASP by 0.04 eV (root mean square; 5% of their mean). Against the RPA at the same structures, 227 barriers differed by 14% of their mean in r²SCAN, 8% in HSE06, 7% in DD-PBE0 and 18% in HISS (root mean squares). On average r²SCAN's were 7% lower, and HISS's 7% higher. The following tests are of the same methods in amorphous In–Ga–Zn oxides, and not in this film. At 34 sites r²SCAN's search was repeated with twice the effort and another seed. Of their 50 lowest barriers, 37 stayed within 0.05 eV. The rest moved by a median of 24%, and three several-fold, mostly as the defect began in another form. At the full cutoff and with opposite finite differences, 12 hops' r²SCAN prefactors moved by 0.08 of a decade (root mean square; 20%), but the harmonic approximation itself wasn't tested. Converged again in cells eight times as large, in r²SCAN at the lower cutoff, 61 barriers moved by 0.10 eV (root mean square; 12% of their mean), and most where the defect rearranges the film widely. Nine more had saddles whose filled level lay over r²SCAN's conduction edge or within 0.3 eV of it, and at least four of those ionised. Even with their electrons kept at the defect, the nine fell by 25% on average (17% in HSE06 at those structures), and two by over 75%. ", "lab_check": "Nothing that this method gives for defects in this film has been checked against measurements. Against six measured amorphous oxides with Sn or Mg, HSE06's gaps were on average 31% too narrow, and HISS's and DD-PBE0's 12 and 15% off (root mean squares). What follows is of the same method in oxides of In, Ga and Zn alone. We found no measured barrier or rate that is known to be this defect's, so these values are unchecked. Models of films' anneals and transistors' drift that were built on like calculations have missed their tests against measurements.", "cell": {"atoms": "In33 Al11 Zn22 O88", "side_Å": 12.57, "film's_density_g/cm³": 5.88}, "site": "cell 3, site 85 (Al2), an O that was chosen at random, apart from its cell's others", "charges": [{"charge": "+2", "start": {"vacant_O_site_in_the_perfect_film": {"its_metals_(and_how_many_O_each_has)": "Al at 1.72 Å (4 O), Al at 1.72 Å (4 O)", "Bader_charge_e": -1.69, "electron's_potential_energy_over_the_mean_at_O_eV": 1.26}}, "search": "11 relaxations at neighbouring places, 19 NEBs and 23 saddles", "hops": [{"hop": "the vacancy moves", "saddles_on_the_way": 2, "film's_change": {"furthest_move": "O by 1.77 Å", "move_over_0.5_Å": "3 O, 3 Al and 1 In", "bonds_broken": "2 In–O and 2 Al–O", "bonds_made": "1 In–O, 2 Al–O and 1 Zn–O"}, "saddle": {"its_unstable_mode_moves_most": "O", "moving_O's_metals": "Al at 1.69 Å (4 O), Zn at 1.89 Å (5 O)", "atoms_within_3.5_Å_of_the_moving_O_xyz": "O 0.00 0.00 0.00; Al 0.66 -0.11 1.55; Zn -0.43 -0.29 -1.81; In 2.68 0.86 -0.44; O 1.08 -2.05 -1.69; O 2.48 0.30 1.50; O 0.24 1.21 2.72; O -1.85 -1.74 -1.60; O 1.14 2.78 0.33; O 0.59 -1.52 2.58; O -1.03 1.52 -2.45; O 1.87 1.10 -2.30; Al -2.94 -1.23 -0.42; In 0.00 3.19 -1.43", "imaginary_wavenumber_cm⁻¹": 146}, "end": {"metals_about_the_emptied_site": "InAlZn"}, "end_over_the_start_eV": {"r²SCAN": -1.08, "HSE06": -1.03, "DD-PBE0": -1.01, "HISS": -0.89, "HSE06, relaxed": -1.03}, "barrier_eV": {"r²SCAN": 0.54, "HSE06": 0.62, "DD-PBE0": 0.64, "HISS": 0.74, "HSE06, relaxed": 0.61}, "barrier's_range_across_methods": {"eV": 0.2, "percent_of_their_mean": 31}, "zero-point_change_eV": -0.05, "other_saddles_that_slow_it": [{"over_r²SCAN's_highest_eV": {"r²SCAN": -0.15, "HSE06": -0.22, "DD-PBE0": -0.24, "HISS": -0.33}, "imaginary_wavenumber_cm⁻¹": 102, "zero-point_change_eV": -0.02, "prefactor_THz": {"100 °C": 16.0, "250 °C": 16.0, "400 °C": 17.0}}], "rates": {"100 °C": {"prefactor_THz": 220.0, "log10_of_the_rate_per_second": {"r²SCAN": 7.0, "HSE06": 5.9, "DD-PBE0": 5.7, "HISS": 4.4, "HSE06, relaxed": 6.1}, "range_in_decades": 2.6}, "250 °C": {"prefactor_THz": 200.0, "log10_of_the_rate_per_second": {"r²SCAN": 8.9, "HSE06": 8.2, "DD-PBE0": 8.1, "HISS": 7.2, "HSE06, relaxed": 8.4}, "range_in_decades": 1.7}, "400 °C": {"prefactor_THz": 190.0, "log10_of_the_rate_per_second": {"r²SCAN": 10.0, "HSE06": 9.5, "DD-PBE0": 9.4, "HISS": 8.7, "HSE06, relaxed": 9.6}, "range_in_decades": 1.2}}, "notes": ["Its rates count the other saddle given too, while the barrier and the prefactor beside them are those of r²SCAN's highest alone. A height over it is from single points at both saddles, as the search left them, with spin tested only at a narrow gap. Relaxed HSE06 takes HSE06's."]}, {"hop": "the vacancy moves", "saddles_on_the_way": 3, "at_the_highest": "a rearrangement on the way", "film's_change": {"furthest_move": "O by 2.31 Å", "move_over_0.5_Å": "5 O, 3 Al and 1 In", "bonds_broken": "1 In–O and 3 Al–O", "bonds_made": "2 In–O, 3 Al–O and 1 Zn–O"}, "saddle": {"its_unstable_mode_moves_most": "Al", "moving_O's_metals": "In at 2.14 Å (5 O), In at 2.19 Å (6 O), In at 2.44 Å (6 O)", "atoms_within_3.5_Å_of_the_moving_O_xyz": "O 0.00 0.00 0.00; In 1.64 0.63 1.23; In -1.30 -1.64 0.62; In -1.94 1.48 0.00; Al -0.05 -0.81 -2.57; O -2.84 -0.42 -0.07; O -0.80 -2.16 -1.82; O 0.44 -2.88 0.52; O -0.54 2.95 -0.26; O -1.82 1.53 2.14; O -0.86 0.50 -3.29; O 3.18 1.32 -0.19; O 0.74 0.61 3.34", "imaginary_wavenumber_cm⁻¹": 141}, "end": {"metals_about_the_emptied_site": "InAlZn"}, "end_over_the_start_eV": {"r²SCAN": -0.53, "HSE06": -0.46, "DD-PBE0": -0.47, "HISS": -0.45, "HSE06, relaxed": -0.47}, "barrier_eV": {"r²SCAN": 0.72, "HSE06": 0.74, "DD-PBE0": 0.73, "HISS": 0.72, "HSE06, relaxed": 0.74}, "barrier's_range_across_methods": {"eV": 0.02, "percent_of_their_mean": 3}, "zero-point_change_eV": 0.0, "rates": {"100 °C": {"prefactor_THz": 7.0, "log10_of_the_rate_per_second": {"r²SCAN": 3.1, "HSE06": 2.8, "DD-PBE0": 2.9, "HISS": 3.1, "HSE06, relaxed": 2.9}, "range_in_decades": 0.3}, "250 °C": {"prefactor_THz": 7.6, "log10_of_the_rate_per_second": {"r²SCAN": 5.9, "HSE06": 5.7, "DD-PBE0": 5.8, "HISS": 5.9, "HSE06, relaxed": 5.8}, "range_in_decades": 0.2}, "400 °C": {"prefactor_THz": 7.9, "log10_of_the_rate_per_second": {"r²SCAN": 7.5, "HSE06": 7.3, "DD-PBE0": 7.4, "HISS": 7.5, "HSE06, relaxed": 7.4}, "range_in_decades": 0.2}}}, {"hop": "the vacancy moves", "saddles_on_the_way": 2, "film's_change": {"furthest_move": "O by 2.18 Å", "move_over_0.5_Å": "6 O, 3 Al and 1 Zn", "bonds_broken": "1 In–O, 2 Al–O and 2 Zn–O", "bonds_made": "2 Al–O"}, "saddle": {"its_unstable_mode_moves_most": "Al", "moving_O's_metals": "Al at 1.73 Å (4 O), Zn at 1.87 Å (4 O)", "atoms_within_3.5_Å_of_the_moving_O_xyz": "O 0.00 0.00 0.00; Al -0.54 1.43 0.80; Zn -0.43 -0.02 -1.82; O -1.63 -1.65 -1.53; O 0.99 2.23 1.33; Al -0.64 -2.75 -0.70; O -2.97 0.19 0.41; O -1.28 1.28 2.39; O 1.32 -0.05 -2.77; O -1.19 2.95 0.08; O -1.81 1.11 -2.49; Zn 2.01 -1.76 -2.05; Zn 2.62 1.33 1.64; Al -3.11 -1.03 -0.81", "imaginary_wavenumber_cm⁻¹": 72}, "end": {"metals_about_the_emptied_site": "InAlZn2"}, "end_over_the_start_eV": {"r²SCAN": 0.51, "HSE06": 0.55, "DD-PBE0": 0.59, "HISS": 0.73}, "barrier_eV": {"r²SCAN": 0.91, "HSE06": 0.98, "DD-PBE0": 0.99, "HISS": 1.08, "HSE06, relaxed": 0.94}, "barrier's_range_across_methods": {"eV": 0.17, "percent_of_their_mean": 17}, "zero-point_change_eV": -0.05, "rates": {"100 °C": {"prefactor_THz": 360.0, "log10_of_the_rate_per_second": {"r²SCAN": 2.2, "HSE06": 1.4, "DD-PBE0": 1.2, "HISS": -0.1, "HSE06, relaxed": 1.9}, "range_in_decades": 2.3}, "250 °C": {"prefactor_THz": 320.0, "log10_of_the_rate_per_second": {"r²SCAN": 5.7, "HSE06": 5.1, "DD-PBE0": 4.9, "HISS": 4.1, "HSE06, relaxed": 5.5}, "range_in_decades": 1.6}, "400 °C": {"prefactor_THz": 300.0, "log10_of_the_rate_per_second": {"r²SCAN": 7.6, "HSE06": 7.2, "DD-PBE0": 7.0, "HISS": 6.4, "HSE06, relaxed": 7.4}, "range_in_decades": 1.3}}, "notes": ["At the end, relaxing in HSE06 led to another structure, with a move of 0.5 Å, so that has no value."]}]}, {"charge": "0", "start": {"vacant_O_site_in_the_perfect_film": {"its_metals_(and_how_many_O_each_has)": "Al at 1.72 Å (4 O), Al at 1.72 Å (4 O)", "Bader_charge_e": -1.69, "electron's_potential_energy_over_the_mean_at_O_eV": 1.26}, "trapped_electrons": {"of_the_highest_filled_level": "Al with 3 O has 24% (and gains 0.66 e), Al with 3 O has 23% (and gains 0.64 e)", "closest_of_those_metals": "Al–Al at 2.88 Å, against 3.17 in the perfect film"}}, "search": "19 relaxations at neighbouring places, 18 NEBs and 17 saddles", "ionising": "It can give electrons to the conduction band. In r²SCAN the lowest such way found has its top 0.03 eV over the start. That is only an upper bound, and has no rate, since the band lies well over its true edge at this k-point.", "hops": "None with a converged saddle and its electrons trapped all the way was found within about 3.5 eV, which doesn't show that there is none.", "notes": ["The search went on past any minimum in which its electrons stayed on the same two metals, or in the same lone pair of a Sn, Sb or Ge, and counted that as its own site."]}], "note_on_the_runs": "A run of rough relaxations has up to four, with the time of all and the steps of the longest.", "run_times": ["rough r²SCAN relaxations of a search, in our DFT code, 9 runs (153 atoms): 288 to 962 s each on 4 vCPUs (AMD EPYC, Intel Xeon).", "rough r²SCAN bands, with their saddles and descents, in our DFT code, 37 runs (153 atoms): 273 to 4,501 s each on 4 vCPUs (AMD EPYC, Intel Xeon).", "r²SCAN saddle search and single point, in our DFT code, 4 runs (153 atoms): 224 to 420 s each on 8 vCPUs (AMD EPYC, Intel Xeon).", "single points in HSE06, DD-PBE0, HISS, with the search for lower states, in our DFT code, 6 runs (153 atoms): 38 to 53 s each on one H100.", "HSE06 saddle search and single point, in our DFT code, 3 runs (153 atoms): 29 to 40 s each on one H100.", "r²SCAN relaxation and single point, in our DFT code, 3 runs (153 atoms): 159 to 463 s each on 8 vCPUs (AMD EPYC, Intel Xeon).", "HSE06 relaxation and single point, in our DFT code, 3 runs (153 atoms): 21 to 24 s each on one H100.", "the whole cell's rough r²SCAN force constants, by finite differences, in our DFT code, 6 runs (153 atoms): 144 to 162 s each on one H100.", "single points in r²SCAN, HSE06, DD-PBE0, HISS, with the search for lower states, in our DFT code, 4 runs (153 atoms): 37 to 52 s each on one H100."]}